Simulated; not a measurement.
{"material": "Fm-3m SrO(100) on Fm-3m PbSe(110)", "family": "junctions of semiconductors and insulators", "design": {"substrate": "PbSe", "film": "SrO", "fit": 1}, "method": "One abrupt interface between two stoichiometric slabs in vacuum, at 0 K, with the film strained to the substrate. Indices are on the axes of each space group's standard setting. Each crystal was relaxed beforehand in r²SCAN+rVV10 in VASP. The learned potential PET-MAD ranked its faces and endings, and with D3 chose the arrangement, and but for magnetic metals and some other magnets set the film's thinning and inner displacements and each slab's far face, which DFT holds as they are. r²SCAN+rVV10 in our DFT code (PAW, 480 eV, dipole correction) relaxed up to 6 Å on each side of the interface, and the same atoms of each slab alone, for up to three pairs of endings. The values are those of the pair with the highest work of separation less the cost of its two cuts, which is the potential's less what the bare slabs gain in DFT. Band edges are those of the unstrained bulk crystals in HSE06, plus any spin–orbit shift, lined up by the atoms' potentials in each slab's middle, and followed to the interface along any field there. The spin–orbit shifts of PbSe are HSE06's own, on that build. They're how far the whole zone's edges move, against the mean potential, when the coupling is turned on. The spin–orbit shifts of SrO are from r²SCAN in VASP.", "check_against_measurements": {"summary": "The valence offsets were compared with published measurements on 103 pairs, whatever face was measured, and the conduction offsets on 40, many of them derived from measured gaps. They were 0.91 and 0.93 eV off (root mean square). Half of the valence offsets were within 0.38 eV, but 19 missed by over 1 eV, and the worst by 3.9 eV. Sorted afterwards, those with a face that is said to be made neutral by a partly filled plane, or with a warning of a field, did no better than predicting no change, and those with a gap of over 6 eV were about 1.2 eV off. The work and the dipole are unchecked. About a fifth of the library was added after this comparison: most of its magnets, ordered alloys and semimetals, every crystal of over 24 atoms, and those with Pr, Nd or a noble gas.", "properties": {"valence offset": {"bar": "missed, with a mean error in a change of 0.92 eV, against a bar of 0.35 and 1.76 for predicting no change", "least_change_taken_as_resolved": "0.95 eV"}, "conduction offset": {"bar": "missed, with a mean error in a change of 0.70 eV, against a bar of 0.35 and 1.42 for predicting no change", "least_change_taken_as_resolved": "0.95 eV"}}}, "known_limit": "Our DFT code often warns that a k-mesh, which is shifted off Γ, lacks the crystal's symmetry. For 107 bulk crystals with that warning, the HSE06 gaps were within 0.1 eV of VASP's. Its effect on the slabs is untested.", "warnings": ["Nothing tests how far the two crystals would react in time, or whether this interface could be grown. Other faces, endings or oxygen contents can give very different values."], "caution": "Some of these results are doubtful; see the notes after them.", "substrate": {"formula": "PbSe", "space_group": "Fm-3m", "lattice_lengths_A": [6.145, 6.145, 6.145], "face": "(110)", "cells_in_the_ending": 1, "outer_planes_before_relaxing": "PbSe, PbSe at 2.2 Å", "on_the_relaxed_bare_face": "each element's outermost atom lies at a depth of 0.0 Å for Se and 0.0 Å for Pb", "hse06_gap_eV": 0.15, "r2scan_rvv10_gap_without_spin_orbit_coupling_eV": 0.57, "spin_orbit_coupling_included": true, "bare_ionisation_energy_eV": 4.62, "bare_electron_affinity_eV": 4.47}, "film": {"formula": "SrO", "space_group": "Fm-3m", "lattice_lengths_A": [5.149, 5.149, 5.149], "face": "(100)", "cells_in_the_ending": 1, "outer_planes_before_relaxing": "SrO, SrO at 2.6 Å", "on_the_relaxed_bare_face": "each element's outermost atom lies at a depth of 0.0 Å for Sr and 0.1 Å for O", "note": "The lattice lengths are the unstrained crystal's, and the bare levels the strained film's.", "hse06_gap_eV": 4.77, "r2scan_rvv10_gap_without_spin_orbit_coupling_eV": 3.75, "spin_orbit_coupling_included": true, "bare_ionisation_energy_eV": 4.85, "bare_electron_affinity_eV": 0.08}, "fit": "6 cells of SrO(100) on 3 of PbSe(110), with [011] along [1-1-2], in 80.1 Å² and 150 atoms; the film is strained by +3.4% and −2.5% in the plane and −0.1% along its normal", "values": {"valence_offset_eV": -1.55, "conduction_offset_eV": 3.07, "work_of_separation_J_per_m2": 0.54, "shortest_distance_across_A": 2.33, "interface_dipole_eV": -1.32, "alignment": "straddling (type I), with the lower conduction edge in PbSe and the higher valence edge in PbSe"}, "standard_errors": {}, "definitions": {"valence_offset_eV": "The film's valence edge less the substrate's.", "conduction_offset_eV": "The film's conduction edge less the substrate's.", "work_of_separation_J_per_m2": "The energy to part the interface into two relaxed slabs, with the film still strained.", "shortest_distance_across_A": "The shortest distance between an atom of the substrate and one of the film.", "interface_dipole_eV": "How far joining raises the film's levels against the substrate's, from where a common vacuum level puts them."}, "search": ["the learned potential PET-MAD, with D3's dispersion, relaxed 32 placings, and has a work of separation of 0.55 J/m² for this one", "PbSe ends, before relaxing and in one cell of its face, in PbSe, PbSe at 2.2 Å", "SrO ends, before relaxing and in one cell of its face, in SrO, SrO at 2.6 Å"], "other_endings": [], "bonding": "shortest distance across 2.33 Å (O–Pb, the film's atom first); contacts within 1.17 times their covalent radii and 0.7 Å of both atoms' shortest: O–Pb 1.2 per nm² at 2.33 Å, Sr–Se 5.0 per nm² at 3.10–3.54 Å, Sr–Pb 5.0 per nm² at 3.66–3.72 Å", "structure": {"cell_A": [[4.345, 6.145, 0.0], [-8.69, 6.145, 0.0], [0.0, 0.0, 53.76]], "symbols": "Pb Se Pb Se Pb Se Pb Se Pb Se Pb Se Pb Se Pb Se Pb Se Pb Se Pb Se Pb Se Pb Se Pb Se Pb Se Pb Se Pb Se Pb Se Pb Se Pb Se Pb Se Pb Se Pb Se Pb Se Pb Se Pb Se Pb Se Pb Se Pb Se Pb Se Pb Se Pb Se Pb Se Sr O Sr O Sr O Sr O Sr O Sr O Sr O Sr O Sr O Sr O Sr O Sr O Sr O Sr O Sr O Sr O Sr O Sr O Sr O Sr O Sr O Sr O Sr O Sr O Sr O Sr O Sr O Sr O Sr O Sr O Sr O Sr O Sr O Sr O Sr O Sr O Sr O Sr O Sr O Sr O Sr O Sr O", "substrate_atoms": 66, "positions_from_the_learned_potential_A": [[-4.34, 6.34, 6.91], [-4.35, 9.13, 6.88], [-2.18, 9.23, 8.82], [-2.17, 6.14, 8.84], [-4.34, 6.17, 11.23], [-4.34, 9.18, 11.23], [-2.17, 9.22, 13.31], [-2.17, 6.14, 13.31], [-4.35, 6.14, 15.48], [-4.35, 9.22, 15.48], [-2.17, 9.22, 17.65], [-2.17, 6.14, 17.65], [-4.35, 6.14, 19.83], [-4.35, 9.22, 19.83], [-2.17, 9.22, 22.0], [-2.17, 6.14, 22.0], [-4.31, 6.12, 24.09], [-4.36, 9.22, 24.1], [-2.28, 9.16, 26.46], [-2.28, 6.13, 26.46], [-4.4, 5.92, 28.37], [-4.34, 9.33, 28.49], [0.0, 0.2, 6.91], [-0.0, 2.99, 6.88], [2.17, 3.08, 8.82], [-6.52, 6.14, 8.84], [0.0, 0.03, 11.23], [0.0, 3.04, 11.23], [2.17, 3.07, 13.31], [-6.52, 6.14, 13.31], [0.0, 0.0, 15.48], [0.0, 3.07, 15.48], [2.17, 3.07, 17.65], [-6.52, 6.14, 17.65], [0.0, 0.0, 19.83], [0.0, 3.07, 19.83], [2.17, 3.07, 22.0], [-6.52, 6.14, 22.0], [4.32, 6.14, 24.07], [0.01, 3.09, 24.11], [2.23, 3.16, 26.48], [-6.53, 6.17, 26.48], [-0.0, 0.07, 28.32], [-0.0, 3.14, 28.38], [0.0, 6.34, 6.91], [-0.0, 9.13, 6.88], [-2.18, 3.08, 8.82], [2.17, 6.14, 8.84], [0.0, 6.17, 11.23], [0.0, 9.18, 11.23], [-2.17, 3.07, 13.31], [2.17, 6.14, 13.31], [0.0, 6.14, 15.48], [-4.35, 3.07, 15.48], [-2.17, 3.07, 17.65], [2.17, 6.14, 17.65], [0.0, 6.14, 19.83], [-4.35, 3.07, 19.83], [-2.17, 3.07, 22.0], [2.17, 6.14, 22.0], [-0.0, 6.13, 24.12], [-0.0, 9.21, 24.11], [-2.17, 3.08, 26.36], [2.24, 6.18, 26.4], [-0.02, 6.06, 28.76], [-4.36, 3.09, 28.36], [-5.48, 7.63, 46.88], [-2.95, 8.13, 46.82], [-2.95, 8.14, 44.34], [-5.48, 7.62, 44.35], [-5.48, 7.63, 41.77], [-2.95, 8.14, 41.77], [-2.95, 8.14, 39.2], [-5.48, 7.63, 39.2], [-5.48, 7.63, 36.63], [-2.95, 8.14, 36.63], [-2.94, 8.15, 34.06], [-5.49, 7.62, 34.05], [-5.45, 7.69, 31.44], [-2.92, 8.08, 31.65], [-2.59, 5.58, 46.88], [-0.05, 6.08, 46.82], [-0.05, 6.09, 44.34], [-2.59, 5.58, 44.35], [-2.58, 5.58, 41.77], [-0.05, 6.09, 41.77], [-0.05, 6.09, 39.2], [-2.58, 5.58, 39.2], [-2.58, 5.58, 36.63], [-0.05, 6.09, 36.63], [-0.05, 6.09, 34.07], [-2.55, 5.58, 34.04], [-2.62, 5.55, 31.54], [-0.05, 6.07, 31.1], [0.31, 3.53, 46.88], [2.85, 4.03, 46.82], [2.85, 4.04, 44.34], [0.31, 3.53, 44.35], [0.31, 3.53, 41.77], [2.85, 4.04, 41.77], [2.85, 4.04, 39.2], [0.31, 3.53, 39.2], [0.31, 3.53, 36.63], [2.85, 4.04, 36.63], [2.85, 4.03, 34.07], [0.31, 3.56, 34.06], [0.31, 3.44, 31.46], [2.82, 4.08, 31.66], [-3.31, 10.7, 46.88], [-5.12, 5.06, 46.82], [-5.12, 5.07, 44.34], [-3.31, 10.7, 44.35], [-3.31, 10.7, 41.77], [-5.12, 5.07, 41.77], [-5.12, 5.07, 39.2], [-3.31, 10.7, 39.2], [-3.31, 10.7, 36.63], [-5.12, 5.07, 36.63], [-5.13, 5.08, 34.04], [-3.29, 10.7, 34.06], [-3.33, 10.64, 31.45], [-5.11, 5.11, 31.57], [-0.41, 8.65, 46.88], [-2.22, 3.01, 46.82], [-2.22, 3.02, 44.34], [-0.41, 8.65, 44.35], [-0.41, 8.65, 41.77], [-2.22, 3.02, 41.77], [-2.22, 3.02, 39.2], [-0.41, 8.65, 39.2], [-0.41, 8.65, 36.63], [-2.22, 3.02, 36.63], [-2.22, 3.01, 34.08], [-0.4, 8.62, 34.05], [-0.41, 8.74, 31.44], [-2.22, 3.01, 31.68], [2.48, 6.6, 46.88], [0.67, 0.96, 46.82], [0.68, 0.97, 44.34], [2.48, 6.6, 44.35], [2.49, 6.6, 41.77], [0.67, 0.97, 41.77], [0.67, 0.97, 39.2], [2.49, 6.6, 39.2], [2.49, 6.6, 36.63], [0.67, 0.97, 36.63], [-8.0, 7.1, 34.05], [2.45, 6.6, 34.05], [2.54, 6.62, 31.54], [-8.02, 7.06, 31.57]], "relaxed_positions_A": [[-4.34, 6.34, 6.91], [-4.35, 9.13, 6.88], [-2.18, 9.23, 8.82], [-2.17, 6.14, 8.84], [-4.34, 6.17, 11.23], [-4.34, 9.18, 11.23], [-2.17, 9.22, 13.31], [-2.17, 6.14, 13.31], [-4.35, 6.14, 15.48], [-4.35, 9.22, 15.48], [-2.17, 9.22, 17.65], [-2.17, 6.14, 17.65], [-4.35, 6.14, 19.83], [-4.35, 9.22, 19.83], [-2.17, 9.22, 22.0], [-2.17, 6.14, 22.0], [-4.32, 6.11, 24.09], [-4.35, 9.24, 24.09], [-2.27, 9.14, 26.45], [-2.29, 6.14, 26.49], [-4.45, 5.9, 28.37], [-4.33, 9.32, 28.49], [0.0, 0.2, 6.91], [-0.0, 2.99, 6.88], [2.17, 3.08, 8.82], [-6.52, 6.14, 8.84], [0.0, 0.03, 11.23], [0.0, 3.04, 11.23], [2.17, 3.07, 13.31], [-6.52, 6.14, 13.31], [0.0, 0.0, 15.48], [0.0, 3.07, 15.48], [2.17, 3.07, 17.65], [-6.52, 6.14, 17.65], [0.0, 0.0, 19.83], [0.0, 3.07, 19.83], [2.17, 3.07, 22.0], [-6.52, 6.14, 22.0], [4.32, 6.12, 24.09], [0.01, 3.11, 24.1], [2.24, 3.14, 26.47], [-6.53, 6.16, 26.42], [0.02, 0.03, 28.3], [-0.01, 3.14, 28.37], [0.0, 6.34, 6.91], [-0.0, 9.13, 6.88], [-2.18, 3.08, 8.82], [2.17, 6.14, 8.84], [0.0, 6.17, 11.23], [0.0, 9.18, 11.23], [-2.17, 3.07, 13.31], [2.17, 6.14, 13.31], [0.0, 6.14, 15.48], [-4.35, 3.07, 15.48], [-2.17, 3.07, 17.65], [2.17, 6.14, 17.65], [0.0, 6.14, 19.83], [-4.35, 3.07, 19.83], [-2.17, 3.07, 22.0], [2.17, 6.14, 22.0], [-0.0, 6.12, 24.12], [-0.0, 9.24, 24.1], [-2.17, 3.07, 26.36], [2.24, 6.18, 26.4], [-0.01, 6.05, 28.71], [-4.35, 3.08, 28.35], [-5.48, 7.62, 46.86], [-2.94, 8.12, 46.79], [-2.94, 8.13, 44.32], [-5.48, 7.62, 44.32], [-5.47, 7.62, 41.75], [-2.94, 8.13, 41.75], [-2.94, 8.13, 39.17], [-5.47, 7.62, 39.17], [-5.47, 7.62, 36.6], [-2.94, 8.13, 36.6], [-2.94, 8.14, 34.04], [-5.49, 7.61, 34.02], [-5.45, 7.69, 31.42], [-2.91, 8.07, 31.64], [-2.58, 5.57, 46.86], [-0.04, 6.07, 46.79], [-0.04, 6.08, 44.32], [-2.58, 5.57, 44.32], [-2.58, 5.57, 41.75], [-0.04, 6.08, 41.75], [-0.04, 6.08, 39.17], [-2.58, 5.57, 39.17], [-2.58, 5.57, 36.6], [-0.04, 6.08, 36.6], [-0.04, 6.08, 34.06], [-2.54, 5.57, 34.01], [-2.62, 5.53, 31.52], [-0.05, 6.07, 31.04], [0.32, 3.52, 46.86], [2.85, 4.03, 46.79], [2.86, 4.03, 44.32], [0.32, 3.52, 44.32], [0.32, 3.52, 41.75], [2.85, 4.03, 41.75], [2.85, 4.03, 39.17], [0.32, 3.52, 39.17], [0.32, 3.52, 36.6], [2.85, 4.03, 36.6], [2.86, 4.03, 34.05], [0.31, 3.55, 34.03], [0.32, 3.44, 31.44], [2.82, 4.09, 31.65], [-3.3, 10.69, 46.86], [-5.11, 5.05, 46.79], [-5.11, 5.06, 44.32], [-3.3, 10.69, 44.32], [-3.3, 10.69, 41.75], [-5.11, 5.06, 41.75], [-5.11, 5.06, 39.17], [-3.3, 10.69, 39.17], [-3.3, 10.69, 36.6], [-5.11, 5.06, 36.6], [-5.13, 5.07, 34.02], [-3.29, 10.7, 34.03], [-3.32, 10.63, 31.44], [-5.1, 5.11, 31.53], [-0.41, 8.64, 46.86], [-2.22, 3.0, 46.79], [-2.21, 3.01, 44.32], [-0.41, 8.64, 44.32], [-0.4, 8.64, 41.75], [-2.22, 3.01, 41.75], [-2.22, 3.01, 39.17], [-0.4, 8.64, 39.17], [-0.4, 8.64, 36.6], [-2.22, 3.01, 36.6], [-2.22, 3.01, 34.06], [-0.4, 8.61, 34.02], [-0.41, 8.72, 31.42], [-2.22, 3.0, 31.67], [2.49, 6.59, 46.86], [0.68, 0.95, 46.79], [0.68, 0.96, 44.32], [2.49, 6.59, 44.32], [2.49, 6.59, 41.75], [0.68, 0.96, 41.75], [0.68, 0.96, 39.17], [2.49, 6.59, 39.17], [2.49, 6.59, 36.6], [0.68, 0.96, 36.6], [-7.99, 7.1, 34.03], [2.46, 6.59, 34.02], [2.54, 6.62, 31.52], [-8.02, 7.05, 31.54]], "largest_force_eV_per_A": 0.061}, "notes_on_the_results": {"warnings": ["Spin–orbit coupling may close or invert PbSe's gap, so its edges may be out by a few tenths of an eV.", "The comparison with measurements had no search of the whole zone, and took every spin–orbit shift from r²SCAN, so it doesn't test how the edges of PbSe are found here."]}, "run_times": ["structure search with the learned potential PET-MAD and D3 (150 atoms): 195 s on 16 vCPUs (AMD EPYC).", "r²SCAN+rVV10 potentials and edges of a bulk crystal in our DFT code, 2 runs (2 atoms): 4 to 6 s each on 16 vCPUs (AMD EPYC, Intel Xeon).", "HSE06 band edges of a bulk crystal in our DFT code, 2 runs (2 atoms): 6 s each on 16 vCPUs (AMD EPYC, Intel Xeon).", "r²SCAN+rVV10 relaxation of a slab in our DFT code, 3 runs (66 to 150 atoms): 33 to 724 s each on 16 vCPUs (AMD EPYC).", "r²SCAN+rVV10 single point of a slab in our DFT code, 3 runs (66 to 150 atoms): 18 to 301 s each on 16 vCPUs (AMD EPYC, Intel Xeon).", "HSE06 band edges of PbSe, at listed points and over the zone, in our DFT code (2 atoms): 9 s on 16 vCPUs (Intel Xeon).", "HSE06 band edges of PbSe over the zone, without and with spin–orbit coupling, each started from r²SCAN, in our DFT code (2 atoms): 41 s on 16 vCPUs (Intel Xeon).", "HSE06 band edges of SrO, at listed points and over the zone, in our DFT code (2 atoms): 7 s on 16 vCPUs (Intel Xeon)."]}